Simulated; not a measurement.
{"formula": "La5As2O10Br", "space_group": "C2/m", "property": "effective masses", "method": {"name": "r²SCAN without spin–orbit coupling or phonons, as the bare bands' conductivity masses, averaged over each edge's carriers at 300 K", "program": "The DFT code and BoltzTraP2 26.3.1", "known_error": "We have no test on bands as narrow as its holes', whose masses depend strongly on the functional, and whose real carriers often hop as small polarons, while in our tests the electrons' masses of 12 semiconductors were 8% off HSE06's."}, "notes": ["A carrier's mass is the harmonic mean over directions.", "The distance to the next band is the least at one k-point, among the states within 0.1 eV of the edge.", "Coordinates of k are in the reciprocal axes of the conventional cell.", "The remaining notes are on the crystal's structure and ground state.", "The gap in r²SCAN is typically 20 to 30% too narrow, by our tests."], "caution": "Some of these results are doubtful; see the notes after them.", "structure": {"cell": {"a": 12.78, "b": 5.786, "c": 9.343, "beta": 117.5}, "sites": [["La", "2a", 0, 0, 0], ["La", "4i", 0.25, 0, 0.8683], ["La", "4i", 0.4971, 0, 0.7072], ["As", "4i", 0.2187, 0, 0.3849], ["O", "4i", 0.3557, 0, 0.3829], ["O", "8j", 0.1197, 0.2548, 0.9166], ["O", "8j", 0.1435, 0.2313, 0.2471], ["Br", "2c", 0, 0, 0.5]], "relaxed_in": "r²SCAN", "starting_structure": "a guess, made by putting other elements into another crystal's structure, and relaxing or resizing it with learned potentials"}, "values": {"electron_mass_mₑ": 1.1, "electron_masses_by_direction_mₑ": {"at 4° from the normal to the ab plane": 0.91, "along b": 1.1, "at 4° from a": 1.3}, "electron_density_of_states_mass_mₑ": 1.0, "effective_density_of_conduction_states_at_300_K_per_cm3": 2.6e+19, "conduction_bottom_at": "Γ", "distance_to_the_next_conduction_band_eV": 0.36, "hole_mass_mₑ": 7.7, "hole_masses_by_direction_mₑ": {"at 16° from [10−1]": 4.9, "at 4° from [101]": 10, "along b": 12}, "hole_density_of_states_mass_mₑ": 12, "effective_density_of_valence_states_at_300_K_per_cm3": 1.1e+21, "valence_top_at": "near k = (0.23, 0.43, 0.09)", "distance_to_the_next_valence_band_eV": 0.2}, "ground_state": {"method": "r²SCAN", "program": "dft", "energy_above_hull_meV_per_atom": 0, "magnetic_order": "none"}, "notes_on_the_results": {"notes": ["HSE06 puts the valence top near k = (0, 0.33, 0), so the holes' masses may differ from these."]}, "run_times": {"this_property": ["r²SCAN single point with band energies, 5 runs (18 atoms, 30 k-points): from 11 s (bands at 57 k-points) to 63 s (bands at 320 k-points) on 16 vCPUs, summing to 2.9 min.", "r²SCAN single point with band energies (18 atoms, 30 k-points, bands at 1 k-point): 13 s on 4 vCPUs (Intel Xeon).", "BoltzTraP2, band interpolation and Boltzmann transport (18 atoms, 4 bands, 427 irreducible k-points): 4 s on 4 vCPUs (AMD EPYC).", "Together these used 47 vCPU-minutes."]}}